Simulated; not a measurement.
{"reaction": "Cu(acac)2 + HCOOH → Cu(HCOO)(acac) + Hacac", "what": "Protolysis in the gas: the HCOO of HCOOH takes the place of acac on Cu, and that leaves with its H.", "abbreviations": {"Hacac": "acetylacetone (enol), C5H8O2", "acac": "acetylacetonate, C5H7O2", "HCOO": "formate"}, "about": "One reaction of two uncharged molecules in the gas. The first is a precursor for atomic layer or chemical vapour deposition, a fragment of one or the product of its earlier exchanges, and the other a co-reactant, etchant, by-product or radical that it may meet. Such reactions run where doses overlap, and are only analogues of those on a surface. The reaction was listed by rule, so the same pair may react faster in another way, and its molecules may never have been made. Each is taken as a monomer, though some, such as BH3 and many of Al's, dimerise. Formulas show which atoms are joined, and no multiple bonds.", "method": {"program": "PySCF 2.15.1, in Gaussian basis sets with density fitting. Elements beyond Kr have scalar-relativistic core potentials, and lighter ones no relativity.", "search": "The learned potential OrbMol-v2 searched each molecule's shapes, conformers and spins. It sought the path from random guesses with the bonds half made, and by drawing the free molecules together, and followed each saddle down on both sides. Isomers of one complex are taken to interconvert freely.", "structures": "The lowest few forms of each molecule and the lowest path's saddles were relaxed in ωB97X-D3(BJ), in def2-TZVP with def2-SVP on C and H. So were that path's intermediates, and the reactants' complex and the deepest one where the potential binds them by over 34 kJ/mol, in one whole spin. That functional also gave the harmonic vibrations (by finite differences), the dipoles, the Mayer bond orders and the Hirshfeld charges, whose free atoms are spherical, spin-restricted Hartree–Fock ones.", "energies": "Single points on those structures in def2-TZVPD, with no counterpoise correction. ωB97M-V is the main method, and each molecule has the spin that is lowest in it. Open shells are unrestricted, and so is a singlet saddle, pair's complex or molecule with a partly filled d shell, where ωB97X-D3(BJ) finds that lower. Those states were tested for stability only in that functional, from which the others start. The d⁰ molecules of Cr, Ru and Os were tested too, unless a doubt says otherwise, but are taken as open shells only where all four functionals prefer that by 8 kJ/mol or more, since exact exchange favours it. Other singlet molecules are restricted and untested. r²SCAN has no exact exchange, and usually puts barriers too low. Spin–orbit coupling is left out, but for the levels of free O, OH and halogen atoms, which are from separate first-order PBE0 runs in our DFT code.", "thermal_terms": "Ideal gases at 1 bar, of rigid rotors with unscaled harmonic vibrations, each in one conformer. The entropy of modes under about 100 cm⁻¹ is damped by Grimme's formula. All the methods share these terms.", "rates": "Transition-state theory from the free reactants over each saddle, with Eckart's tunnelling. That is in series with their meeting, as hard spheres 5 Å across, and with the products' parting, by detailed balance with such a meeting (or for a single product, with its falling apart at kT/h). They're forward rates, in the limit of high pressure, with any complex in a steady state. An error of 10 kJ/mol changes one eightfold at 300 °C. The shared entropies' error can be tenfold too, and isn't in the spread."}, "known_errors": ["Against measurements on small molecules, ωB97M-V missed three of our five marks. Its reaction enthalpies are off by 7 kJ/mol on average (8%) in 27 cases with no transition metal, which passed, and by 20 (24%) in 14 with one, which missed. Its 16 rates of abstraction are off threefold on average, which passed. Its 12 other rates are off twentyfold, and their changes between like cases by 106%, which missed. The worst are its only two of transition metals: Ti(NMe2)4 with NH3 is ten million times too slow, for no known reason, and Fe(CO)4 with H2, which changes spin, 20,000 times too fast. Its 20 activation energies are off by 7 kJ/mol (42%), which missed. In that order CCSD(T), which lacks that Ti case, is off by 6%, 16%, elevenfold, eightfold and 21%. Four more cases have no calculated rate. Nearly all the rates are of silanes and germanes, and none is of Mo, W, Ru, Rh or Ir, nor of an exchange between centres, a silylation, an addition to an oxo or a transfer of O.", "In 47 random cases with a rate, most of them small, a separate search from other random starts gave one over ten times higher in 1 (2%), by 300,000 times, and over ten times lower in 2.", "DFT refines only the potential's lowest saddle for a stage, unless that fails. "], "molecules": {"Cu(acac)2": {"spin": "doublet", "reacting_bonds": ["Cu–O 1.92 Å, order 0.58; summed over that group's 2 donor atoms, 1.16"], "charges_e": ["Cu +0.65"], "dipole_D": 0.0, "symmetry_number": 4}, "HCOOH": {"spin": "singlet", "reacting_bonds": ["H–O 0.97 Å, order 0.95"], "dipole_D": 1.52, "symmetry_number": 1}, "Cu(HCOO)(acac)": {"spin": "doublet", "reacting_bonds": ["Cu–O 2.02 Å, order 0.54; summed over that group's 2 donor atoms, 1.08"], "charges_e": ["Cu +0.67"], "dipole_D": 3.38, "symmetry_number": 2}, "Hacac": {"spin": "singlet", "reacting_bonds": ["H–O 1.01 Å, order 0.86"], "dipole_D": 3.23, "symmetry_number": 1}}, "reaction_enthalpy_at_298_K_kJ_mol": {"ωB97M-V": 20.0, "PW6B95-D3(BJ)": 18.7, "PBE0-D3(BJ)": 17.8, "r²SCAN-D4": 19.1, "range": "2.2 kJ/mol, 12% of their mean size", "signs": "agree"}, "of_which_zero_point_kJ_mol": 0.6, "reaction_entropy_at_298_K_J_mol_K": 15.8, "ωB97M-V_reaction_free_energy_at_1_bar_kJ_mol": {"100 °C": 13.8, "200 °C": 11.9, "300 °C": 9.8, "400 °C": 7.8}, "paths": [{"whole_spin": "doublet", "tries": 176, "path": "The lowest found. A lower one may exist.", "stages": [{"saddle_between": "the reactants' complex and the products' complex, by descents on the potential, whose saddle is like this one", "imaginary_mode_cm-1": "41i", "enthalpy_over_the_free_reactants_at_298_K_kJ_mol": {"ωB97M-V": -4.6, "PW6B95-D3(BJ)": -0.5, "PBE0-D3(BJ)": -2.7, "r²SCAN-D4": -5.5, "range": "5.0 kJ/mol, of values near zero", "signs": "too near zero to tell"}, "of_which_zero_point_kJ_mol": 2.6, "entropy_at_298_K_J_mol_K": -168.1, "parting": ["Cu–O 2.00 Å, order 0.40", "H–O 1.67 Å, order 0.13"], "forming": ["Cu–O 1.92 Å, order 0.66; summed over that group's 2 donor atoms, 0.71", "H–O 1.00 Å, order 0.86"], "charge_on_the_first_reactants_atoms_e": 0.28, "spin_on_them": 0.91, "structure_Å": "Cu 0.00 0.00 0.00; C 2.62 -1.05 2.62; H 3.15 -0.41 1.89; H 2.21 -0.39 3.40; H 3.35 -1.75 3.06; C 1.50 -1.73 1.89; O 0.48 -1.06 1.63; C 1.67 -3.09 1.49; H 2.59 -3.59 1.77; C 0.78 -3.82 0.71; C 1.13 -5.20 0.26; H 2.12 -5.52 0.61; H 1.10 -5.24 -0.84; H 0.37 -5.91 0.62; O -0.39 -3.45 0.27; C -0.52 1.62 -3.86; H -0.78 2.64 -3.56; H -1.46 1.09 -4.08; H 0.11 1.65 -4.76; C 0.16 0.93 -2.70; O -0.52 0.87 -1.63; C 1.46 0.41 -2.86; H 1.94 0.52 -3.83; C 2.18 -0.22 -1.84; C 3.58 -0.72 -2.09; H 4.28 -0.18 -1.43; H 3.90 -0.58 -3.13; H 3.64 -1.78 -1.83; O 1.75 -0.42 -0.65; O -1.64 0.53 0.84; C -2.42 -0.47 0.97; H -3.40 -0.23 1.43; O -2.18 -1.64 0.64; H -0.81 -2.59 0.58"}], "lowest_complexes_found": [{"what": "the reactants' complex", "enthalpy_over_the_free_reactants_at_298_K_kJ_mol": {"ωB97M-V": -53.7, "PW6B95-D3(BJ)": -48.5, "PBE0-D3(BJ)": -50.8, "r²SCAN-D4": -53.8, "range": "5.3 kJ/mol, 10% of their mean size", "signs": "agree"}, "entropy_at_298_K_J_mol_K": -153.5, "parting": ["Cu–O 1.94 Å, order 0.56; summed over that group's 2 donor atoms, 1.02", "H–O 1.00 Å, order 0.89"], "forming": ["Cu–O 2.47 Å, order 0.10", "H–O 1.72 Å, order 0.09"], "charge_on_the_first_reactants_atoms_e": 0.04, "spin_on_them": 1.0}]}], "rates": {"°C": [100, 200, 300, 400], "log10_rate_constant_cm3_per_molecule_and_s": {"ωB97M-V": [-14.6, -14.6, -14.6, -14.6], "PW6B95-D3(BJ)": [-15.2, -15.1, -15.0, -14.9], "PBE0-D3(BJ)": [-14.9, -14.8, -14.8, -14.7], "r²SCAN-D4": [-14.5, -14.5, -14.5, -14.5], "range": [0.7, 0.6, 0.5, 0.4]}, "ωB97M-V_log10_chance_per_collision": [-5.2, -5.2, -5.3, -5.3], "ωB97M-V_limited_at_300_°C_by": "a saddle", "ωB97M-V_tunnelling_factor_at_the_highest_saddle": [1.0, 1.0, 1.0, 1.0]}, "doubts": ["Some of these results are doubtful; see the notes after them."], "notes_on_the_results": {"doubts": ["Its highest saddle lies below the free reactants in electronic energy, where transition-state theory overstates the rate. No barrier was sought on the way into the complex before it."]}, "run_times": ["search over shapes, conformers and spins, with the learned potential OrbMol-v2 (29 atoms): 70 s on 16 vCPUs (Intel Xeon).", "ωB97X-D3(BJ) relaxations and vibrations, and single points in four functionals, in PySCF (29 atoms): 5,651 s on 16 vCPUs (AMD EPYC).", "search over shapes, conformers and spins, with the learned potential OrbMol-v2, 3 runs (5 to 19 atoms): 21 to 91 s each on 4 vCPUs (AMD EPYC).", "ωB97X-D3(BJ) relaxations and vibrations, and single points in four functionals, in PySCF (5 atoms): 63 s on 4 vCPUs (AMD EPYC).", "ωB97X-D3(BJ) relaxations and vibrations, and single points in four functionals, in PySCF, 2 runs (15 to 19 atoms): 399 to 3,985 s each on 8 vCPUs (AMD EPYC, Intel Xeon).", "search for a reaction's path, with the learned potential OrbMol-v2, 2 runs (34 atoms): 2,439 to 2,908 s each on 16 vCPUs (AMD EPYC).", "ωB97X-D3(BJ) saddle search and vibrations, and single points in four functionals, in PySCF (34 atoms): 15,129 s on 32 vCPUs (AMD EPYC).", "ωB97X-D3(BJ) relaxation of a complex, its vibrations, and single points in four functionals, in PySCF (34 atoms): 9,419 s on 32 vCPUs (AMD EPYC)."]}